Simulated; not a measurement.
{"material": "I4₁/amd Sn(100) on C2/m Ga₂O₃(100)", "family": "metals on semiconductors and insulators", "design": {"substrate": "Ga2O3", "film": "Sn", "fit": 1}, "method": "One abrupt interface between two stoichiometric slabs in vacuum, at 0 K, with the film strained to the substrate. Indices are on the axes of each space group's standard setting. Each crystal was relaxed beforehand in r²SCAN+rVV10 in VASP. The learned potential PET-MAD ranked its faces and endings, and with D3 chose the arrangement, and but for magnetic metals and some other magnets set the film's thinning and inner displacements and each slab's far face, which DFT holds as they are. r²SCAN+rVV10 in our DFT code (PAW, 480 eV, dipole correction) relaxed up to 6 Å on each side of the interface, and the same atoms of each slab alone, for up to three pairs of endings. The values are those of the pair with the highest work of separation less the cost of its two cuts, which is the potential's less what the bare slabs gain in DFT. Band edges are those of the unstrained bulk crystals in HSE06, plus any spin–orbit shift from r²SCAN in VASP, lined up by the atoms' potentials in each slab's middle, and followed to the interface along any field there.", "check_against_measurements": {"summary": "The barriers were compared with published measurements on 249 pairs, whatever face was measured and with a pair's two barriers related by its measured gap, and were 0.45 eV off for electrons and 0.53 for holes (root mean square), with the largest misses on wide gaps. Their differences between two substrates under one metal beat predicting none, though for electrons only narrowly without the gaps of over 5 eV, but those between two metals on one substrate didn't: they were 0.44 eV off against 0.38, though 70% of those measured at 0.2 eV or more had the right sign. The works were compared with those of 62 pairs, mostly from liquid drops on ceramics or glass and then raised by 28% (the median by which the solid metals' calculated surface energies exceed their liquids' measured surface tensions), and were 0.76 J/m² too high on average, most of all on nitrides, SiC and diamond, and their differences were worse than predicting none (1.04 against 0.54 J/m²). The dipole is unchecked. Where two metals' barriers were calculated to differ by 0.65 eV or more, the measured difference was typically a third of that, so a ranking of metals is the calculation's, and may not hold in real contacts. The 25 electron barriers that were calculated at 0.6 eV or less, with 1.5 eV or more for holes, were 0.5 eV too low on average. About a fifth of the library was added after this comparison: most of its magnets, ordered alloys and semimetals, every crystal of over 24 atoms, and those with Pr, Nd or a noble gas. Eleven electron barriers with those metals, seven of them Cr's, were then 0.77 eV off, or 0.43 without Cr on BN, which was 2.2 eV too low. Three more were stopped unfinished.", "properties": {"electron barrier": {"bar": "missed, with an error in a change of substrate of 0.63 eV, against a bar of 0.40 and 1.31 for predicting no change", "least_change_taken_as_resolved": "0.65 eV"}, "hole barrier": {"bar": "missed, with an error in a change of substrate of 0.80 eV, against a bar of 0.40 and 1.71 for predicting no change", "least_change_taken_as_resolved": "0.8 eV"}}, "failed": {"a barrier's change between two metals on one substrate": "an error of 0.44 eV, against a bar of 0.40 and 0.38 for predicting no change", "work of separation": "an error in a change of 1.04 J/m², against a bar of 0.45 and 0.54 for predicting no change"}}, "known_limit": "Against measurements of liquid metals on crystals with a gap, this method's works of separation did worse than predicting no change. They are those of ideal, clean faces, and can be many times the measured ones, above all on diamond, SiC and nitrides. Our DFT code often warns that a k-mesh, which is shifted off Γ, lacks the crystal's symmetry. For 107 bulk crystals with that warning, the HSE06 gaps were within 0.1 eV of VASP's. Its effect on the slabs is untested.", "warnings": ["Nothing tests how far the two crystals would react in time, or whether this interface could be grown. Other faces, endings or oxygen contents can give very different values."], "caution": "Some of these results are doubtful; see the notes after them.", "substrate": {"formula": "Ga2O3", "space_group": "C2/m", "lattice_lengths_A": [12.235, 3.04, 5.807], "face": "(100)", "cells_in_the_ending": 1, "outer_planes_before_relaxing": "GaO₂, Ga at 1.0 Å, O₂ at 2.1 Å", "on_the_relaxed_bare_face": "each element's outermost atom lies at a depth of 0.0 Å for O and 0.3 Å for Ga", "hse06_gap_eV": 4.17, "r2scan_rvv10_gap_without_spin_orbit_coupling_eV": 2.97, "spin_orbit_coupling_included": true, "bare_ionisation_energy_eV": 8.14, "bare_electron_affinity_eV": 3.97}, "film": {"formula": "Sn", "space_group": "I4_1/amd", "lattice_lengths_A": [5.836, 5.836, 3.185], "face": "(100)", "cells_in_the_ending": 1, "outer_planes_before_relaxing": "Sn₂, Sn₂ at 2.9 Å", "note": "The lattice lengths are the unstrained crystal's, and the bare levels the strained film's.", "bare_work_function_eV": 4.02}, "fit": "1 cell of Sn(100) on 1 of Ga₂O₃(100), with [001] along [010], in 17.7 Å² and 48 atoms; the film is strained by −0.5% and −4.6% in the plane and +1.7% along its normal", "values": {"electron_barrier_eV": 0.15, "hole_barrier_eV": 4.02, "work_of_separation_J_per_m2": 0.46, "shortest_distance_across_A": 3.01, "interface_dipole_eV": -0.1}, "standard_errors": {"electron_barrier_eV": 0.2, "hole_barrier_eV": 0.2, "interface_dipole_eV": 0.2}, "definitions": {"electron_barrier_eV": "The substrate's conduction edge less the Fermi level.", "hole_barrier_eV": "The Fermi level less the substrate's valence edge.", "work_of_separation_J_per_m2": "The energy to part the interface into two relaxed slabs, with the film still strained.", "shortest_distance_across_A": "The shortest distance between an atom of the substrate and one of the film.", "interface_dipole_eV": "How far joining raises the film's levels against the substrate's, from where a common vacuum level puts them.", "standard_errors": "Rough allowances for tied endings, a field in a slab, charge in r²SCAN's bands or a semimetal's gap on the k-mesh. They aren't statistical, and leave out the method's own error."}, "search": ["the learned potential PET-MAD, with D3's dispersion, relaxed 32 placings, and has a work of separation of 0.49 J/m² for this one", "Ga₂O₃ ends, before relaxing and in one cell of its face, in GaO₂, Ga at 1.0 Å, O₂ at 2.1 Å", "Sn ends, before relaxing and in one cell of its face, in Sn₂, Sn₂ at 2.9 Å"], "other_endings": [], "bonding": "shortest distance across 3.01 Å (Sn–O, the film's atom first); contacts within 1.17 times their covalent radii and 0.7 Å of both atoms' shortest: none", "structure": {"cell_A": [[3.04, 0.0, 0.0], [0.0, 5.807, 0.0], [0.0, 0.0, 48.0]], "symbols": "O O Ga Ga O O Ga Ga O O O O Ga Ga O O Ga Ga O O O O Ga Ga O O Ga Ga O O O O Ga Ga O O Ga Ga O O Sn Sn Sn Sn Sn Sn Sn Sn", "substrate_atoms": 40, "positions_from_the_learned_potential_A": [[1.52, 1.22, 7.22], [1.52, 4.52, 7.24], [3.04, 5.78, 7.5], [1.52, 2.87, 8.1], [3.04, 2.85, 9.16], [3.04, 5.8, 9.39], [1.52, 5.77, 10.4], [3.04, 2.96, 11.11], [1.52, 4.15, 11.24], [1.52, 1.57, 11.31], [0.0, 2.75, 13.13], [3.04, 0.14, 13.22], [1.52, 1.35, 13.3], [0.0, 4.34, 14.11], [1.52, 4.3, 15.15], [1.52, 1.48, 15.23], [0.0, 1.44, 16.27], [1.52, 4.43, 17.08], [0.0, 5.64, 17.16], [0.0, 3.03, 17.25], [1.52, 4.21, 19.07], [1.52, 1.6, 19.16], [0.0, 2.81, 19.24], [1.52, 5.8, 20.05], [0.0, 5.76, 21.09], [0.0, 2.94, 21.17], [1.52, 2.9, 22.21], [3.04, 0.08, 23.02], [1.52, 1.29, 23.1], [1.52, 4.49, 23.19], [3.04, 5.66, 25.04], [3.04, 3.09, 25.12], [1.52, 4.28, 25.17], [3.04, 1.46, 25.92], [1.52, 1.43, 26.97], [1.52, 4.38, 27.16], [3.04, 4.37, 28.19], [1.52, 1.46, 28.84], [3.04, 2.72, 29.11], [0.0, 0.19, 29.13], [1.09, 0.02, 40.78], [1.96, 2.93, 40.78], [2.65, 2.92, 37.84], [0.41, 0.02, 37.84], [1.19, 0.02, 34.87], [1.88, 2.93, 34.87], [2.99, 2.92, 32.0], [0.04, 0.02, 32.0]], "relaxed_positions_A": [[1.52, 1.22, 7.22], [1.52, 4.52, 7.24], [3.04, 5.78, 7.5], [1.52, 2.87, 8.1], [3.04, 2.85, 9.16], [3.04, 5.8, 9.39], [1.52, 5.77, 10.4], [3.04, 2.96, 11.11], [1.52, 4.15, 11.24], [1.52, 1.57, 11.31], [0.0, 2.75, 13.13], [3.04, 0.14, 13.22], [1.52, 1.35, 13.3], [0.0, 4.34, 14.11], [1.52, 4.3, 15.15], [1.52, 1.48, 15.23], [0.0, 1.44, 16.27], [1.52, 4.43, 17.08], [0.0, 5.64, 17.16], [0.0, 3.03, 17.25], [1.52, 4.21, 19.07], [1.52, 1.6, 19.16], [0.0, 2.81, 19.24], [1.52, 5.8, 20.05], [0.0, 5.76, 21.09], [0.0, 2.94, 21.17], [1.52, 2.9, 22.21], [3.04, 0.08, 23.02], [1.52, 1.29, 23.1], [1.52, 4.49, 23.19], [3.04, 5.66, 25.01], [3.04, 3.08, 25.08], [1.52, 4.28, 25.19], [3.04, 1.47, 25.93], [1.52, 1.44, 26.95], [1.52, 4.38, 27.14], [3.04, 4.37, 28.19], [1.52, 1.46, 28.84], [3.04, 2.72, 29.08], [0.0, 0.2, 29.1], [1.09, 0.02, 40.86], [1.96, 2.93, 40.87], [2.65, 2.92, 37.92], [0.41, 0.02, 37.92], [1.18, 0.02, 34.92], [1.89, 2.92, 34.92], [2.93, 2.92, 32.1], [0.1, 0.02, 32.1]], "largest_force_eV_per_A": 0.025}, "notes_on_the_results": {"warnings": ["The Fermi level has reached r²SCAN's own conduction band, whose carriers hold it back, so the barriers are less sure. The edges are read just behind the relaxed atoms."]}, "run_times": ["structure search with the learned potential PET-MAD and D3 (48 atoms): 124 s on 16 vCPUs (AMD EPYC).", "r²SCAN+rVV10 potentials and edges of a bulk crystal in our DFT code (10 atoms): 6 s on 16 vCPUs (AMD EPYC).", "HSE06 band edges of a bulk crystal in our DFT code (10 atoms): 10 s on 16 vCPUs (AMD EPYC).", "r²SCAN+rVV10 relaxation of a slab in our DFT code, 3 runs (8 to 48 atoms): 28 to 73 s each on 16 vCPUs (AMD EPYC).", "r²SCAN+rVV10 single point of a slab in our DFT code, 3 runs (8 to 48 atoms): 6 to 102 s each on 16 vCPUs (AMD EPYC)."]}